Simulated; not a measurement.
{"material": "P6₃/mmc CuScO₂(10-10) on Pmc2₁ InGaN₂(010) [wurtzite (10-10)]", "family": "junctions of semiconductors and insulators", "design": {"substrate": "InGaN2", "film": "CuScO2", "fit": 1}, "method": "One abrupt interface between two stoichiometric slabs in vacuum, at 0 K, with the film strained to the substrate. Indices are on the axes of each space group's standard setting. Each crystal was relaxed beforehand in r²SCAN+rVV10 in VASP. The learned potential PET-MAD ranked its faces and endings, and with D3 chose the arrangement, and but for magnetic metals and some other magnets set the film's thinning and inner displacements and each slab's far face, which DFT holds as they are. r²SCAN+rVV10 in our DFT code (PAW, 480 eV, dipole correction) relaxed up to 6 Å on each side of the interface, and the same atoms of each slab alone, for up to three pairs of endings. The values are those of the pair with the highest work of separation less the cost of its two cuts, which is the potential's less what the bare slabs gain in DFT. Band edges are those of the unstrained bulk crystals in HSE06, plus any spin–orbit shift from r²SCAN in VASP, lined up by the atoms' potentials in each slab's middle, and followed to the interface along any field there.", "check_against_measurements": {"summary": "The valence offsets were compared with published measurements on 103 pairs, whatever face was measured, and the conduction offsets on 40, many of them derived from measured gaps. They were 0.91 and 0.93 eV off (root mean square). Half of the valence offsets were within 0.38 eV, but 19 missed by over 1 eV, and the worst by 3.9 eV. Sorted afterwards, those with a face that is said to be made neutral by a partly filled plane, or with a warning of a field, did no better than predicting no change, and those with a gap of over 6 eV were about 1.2 eV off. The work and the dipole are unchecked. About a fifth of the library was added after this comparison: most of its magnets, ordered alloys and semimetals, every crystal of over 24 atoms, and those with Pr, Nd or a noble gas.", "properties": {"valence offset": {"bar": "missed, with a mean error in a change of 0.92 eV, against a bar of 0.35 and 1.76 for predicting no change", "least_change_taken_as_resolved": "0.95 eV"}, "conduction offset": {"bar": "missed, with a mean error in a change of 0.70 eV, against a bar of 0.35 and 1.42 for predicting no change", "least_change_taken_as_resolved": "0.95 eV"}}}, "warnings": ["Under this face, InGaN₂'s ordered cell has planes with unlike shares of In and Ga, where a random alloy's are alike. So its bare levels and the values belong to this ordering and ending, and needn't be the alloy's.", "InGaN₂ is a small ordered cell, which stands for a crystal whose mixed atoms are usually disordered. Its gap and band edges may differ from a random one's by a few tenths of an eV.", "Nothing tests how far the two crystals would react in time, or whether this interface could be grown. Other faces, endings or oxygen contents can give very different values."], "substrate": {"formula": "InGaN2", "space_group": "Pmc2_1", "lattice_lengths_A": [3.341, 5.848, 5.45], "face": "(010)", "cells_in_the_ending": 1, "outer_planes_before_relaxing": "InN, GaN at 1.0 Å, GaN at 2.8 Å", "on_the_relaxed_bare_face": "each element's outermost atom lies at a depth of 0.0 Å for N, 0.2 Å for In and 0.8 Å for Ga", "hse06_gap_eV": 1.59, "r2scan_rvv10_gap_without_spin_orbit_coupling_eV": 0.82, "spin_orbit_coupling_included": true, "bare_ionisation_energy_eV": 5.82, "bare_electron_affinity_eV": 4.23}, "film": {"formula": "CuScO2", "space_group": "P6_3/mmc", "lattice_lengths_A": [3.212, 3.212, 11.378], "face": "(10-10)", "cells_in_the_ending": 1, "outer_planes_before_relaxing": "CuO₂, Sc₂ at 0.9 Å, CuO₂ at 1.9 Å, CuO₂ at 2.8 Å", "on_the_relaxed_bare_face": "each element's outermost atom lies at a depth of 0.0 Å for O, 0.0 Å for Cu and 0.9 Å for Sc", "note": "The lattice lengths are the unstrained crystal's, and the bare levels the strained film's.", "hse06_gap_eV": 3.65, "r2scan_rvv10_gap_without_spin_orbit_coupling_eV": 2.55, "spin_orbit_coupling_included": true, "bare_ionisation_energy_eV": 5.93, "bare_electron_affinity_eV": 2.27}, "fit": "1 cell of CuScO₂(10-10) on 2 of InGaN₂(010), with [1-210] along [100], in 36.4 Å² and 120 atoms; the film is strained by +4.0% and −4.2% in the plane and +0.7% along its normal", "values": {"valence_offset_eV": 0.18, "conduction_offset_eV": 2.24, "work_of_separation_J_per_m2": 1.2, "shortest_distance_across_A": 2.26, "interface_dipole_eV": 0.29, "alignment": "staggered (type II), with the lower conduction edge in InGaN₂ and the higher valence edge in CuScO₂"}, "standard_errors": {}, "definitions": {"valence_offset_eV": "The film's valence edge less the substrate's.", "conduction_offset_eV": "The film's conduction edge less the substrate's.", "work_of_separation_J_per_m2": "The energy to part the interface into two relaxed slabs, with the film still strained.", "shortest_distance_across_A": "The shortest distance between an atom of the substrate and one of the film.", "interface_dipole_eV": "How far joining raises the film's levels against the substrate's, from where a common vacuum level puts them."}, "search": ["the learned potential PET-MAD, with D3's dispersion, relaxed 32 placings of 2 pairs of endings, and has a work of separation of 1.15 J/m² for this one", "InGaN₂ ends, before relaxing and in one cell of its face, in InN, GaN at 1.0 Å, GaN at 2.8 Å", "CuScO₂ ends, before relaxing and in one cell of its face, in CuO₂, Sc₂ at 0.9 Å, CuO₂ at 1.9 Å, CuO₂ at 2.8 Å", "InGaN₂'s indices are on its ordered cell's axes, and its (010) is the (10-10) face of its parent wurtzite"], "other_endings": ["in the same DFT with InGaN₂ ending in GaN, InN at 1.0 Å, which ranks 0.14 J/m² behind: valence offset −1.14 eV, conduction offset +0.92 eV, dipole −1.78 eV and work of separation 1.11 J/m², with a bare ionisation energy of 6.57 eV for InGaN₂ and Cu–N nearest across (its joined cell's furthest atom, of N, moved 0.37 Å)"], "bonding": "shortest distance across 2.26 Å (Sc–N, the film's atom first); contacts within 1.17 times their covalent radii and 0.7 Å of both atoms' shortest: Sc–N 5.5 per nm² at 2.26–2.31 Å, Cu–In 5.5 per nm² at 2.76 Å", "structure": {"cell_A": [[3.341, 0.0, 0.0], [0.0, 10.899, 0.0], [0.0, 0.0, 56.0]], "symbols": "In N Ga N N Ga N In In N Ga N N Ga N In In N Ga N N Ga N In In N Ga N N Ga N In In N Ga N N Ga N In In N Ga N N Ga N In In N Ga N N Ga N In In N Ga N N Ga N In Cu O O Sc Sc Cu O O Cu O O Sc Sc Cu O O Cu O O Sc Sc Cu O O Cu O O Sc Sc Cu O O Cu O O Sc Sc Cu O O Cu O O Sc Sc Cu O O Cu O O Sc Sc Cu O O", "substrate_atoms": 64, "positions_from_the_learned_potential_A": [[3.34, 5.25, 7.62], [0.0, 3.22, 7.4], [1.67, 2.71, 8.24], [1.67, 0.78, 8.44], [1.67, 3.5, 10.09], [1.67, 5.43, 10.26], [0.0, 0.57, 11.11], [0.0, 2.74, 11.16], [0.0, 5.45, 13.2], [0.0, 3.28, 13.26], [1.67, 2.72, 14.17], [1.67, 0.77, 14.27], [1.67, 3.5, 15.95], [1.67, 5.44, 16.05], [0.0, 0.55, 16.95], [0.0, 2.72, 17.02], [0.0, 5.45, 19.04], [0.0, 3.28, 19.11], [1.67, 2.72, 20.02], [1.67, 0.77, 20.12], [1.67, 3.5, 21.8], [1.67, 5.44, 21.89], [0.0, 0.55, 22.8], [0.0, 2.72, 22.87], [3.34, 5.47, 24.92], [3.34, 3.3, 24.94], [1.67, 2.74, 25.81], [1.67, 0.8, 25.95], [1.67, 3.51, 27.6], [1.67, 5.46, 27.91], [3.34, 0.43, 28.65], [0.0, 2.58, 28.55], [3.34, 10.7, 7.62], [0.0, 8.67, 7.4], [1.67, 8.16, 8.24], [1.67, 6.23, 8.44], [1.67, 8.95, 10.09], [1.67, 10.88, 10.26], [0.0, 6.02, 11.11], [0.0, 8.19, 11.16], [0.0, 10.9, 13.2], [0.0, 8.73, 13.26], [1.67, 8.17, 14.17], [1.67, 6.22, 14.27], [1.67, 8.95, 15.95], [1.67, 10.89, 16.05], [0.0, 6.0, 16.95], [0.0, 8.17, 17.02], [0.0, 10.9, 19.04], [0.0, 8.73, 19.11], [1.67, 8.17, 20.02], [1.67, 6.22, 20.12], [1.67, 8.95, 21.8], [1.67, 10.89, 21.89], [0.0, 6.0, 22.8], [0.0, 8.17, 22.87], [3.34, 0.02, 24.89], [0.0, 8.74, 24.95], [1.67, 8.14, 25.79], [1.67, 6.22, 26.03], [1.67, 9.0, 27.57], [1.67, 0.02, 27.74], [3.34, 6.14, 28.74], [0.0, 8.16, 28.47], [1.66, 7.98, 48.59], [1.65, 9.78, 48.59], [1.67, 6.18, 48.6], [3.32, 10.52, 47.7], [3.33, 5.46, 47.71], [1.67, 2.54, 46.69], [1.66, 0.76, 46.82], [1.67, 4.32, 46.82], [3.33, 7.99, 45.82], [3.33, 9.78, 45.82], [3.34, 6.2, 45.83], [1.66, 10.77, 44.94], [1.67, 5.21, 44.94], [3.34, 2.54, 44.02], [3.33, 0.76, 44.0], [3.34, 4.32, 44.0], [1.67, 7.99, 43.08], [1.66, 9.77, 43.07], [1.67, 6.21, 43.07], [3.33, 10.72, 42.15], [3.34, 5.26, 42.15], [1.67, 2.54, 41.22], [1.66, 0.76, 41.22], [1.67, 4.33, 41.22], [3.34, 7.99, 40.28], [3.33, 9.77, 40.27], [3.34, 6.21, 40.27], [1.66, 10.72, 39.35], [1.67, 5.26, 39.35], [3.34, 2.54, 38.42], [3.33, 0.76, 38.42], [3.34, 4.33, 38.42], [1.67, 7.99, 37.47], [1.66, 9.77, 37.47], [1.67, 6.21, 37.47], [3.33, 10.72, 36.54], [3.34, 5.26, 36.54], [1.67, 2.54, 35.61], [1.66, 0.76, 35.62], [1.67, 4.33, 35.62], [3.34, 8.0, 34.74], [3.33, 9.77, 34.68], [3.34, 6.22, 34.71], [1.66, 10.73, 33.74], [1.67, 5.32, 33.75], [3.34, 2.64, 32.95], [3.34, 0.84, 33.0], [3.34, 4.43, 32.78], [1.66, 8.18, 31.83], [1.66, 9.93, 31.73], [1.66, 6.44, 32.0], [3.34, 0.19, 30.95], [3.34, 5.57, 30.92], [1.68, 2.98, 30.75], [1.67, 1.26, 30.76], [1.67, 4.65, 30.22]], "relaxed_positions_A": [[3.34, 5.25, 7.62], [0.0, 3.22, 7.4], [1.67, 2.71, 8.24], [1.67, 0.78, 8.44], [1.67, 3.5, 10.09], [1.67, 5.43, 10.26], [0.0, 0.57, 11.11], [0.0, 2.74, 11.16], [0.0, 5.45, 13.2], [0.0, 3.28, 13.26], [1.67, 2.72, 14.17], [1.67, 0.77, 14.27], [1.67, 3.5, 15.95], [1.67, 5.44, 16.05], [0.0, 0.55, 16.95], [0.0, 2.72, 17.02], [0.0, 5.45, 19.04], [0.0, 3.28, 19.11], [1.67, 2.72, 20.02], [1.67, 0.77, 20.12], [1.67, 3.5, 21.8], [1.67, 5.44, 21.89], [0.0, 0.55, 22.8], [0.0, 2.72, 22.87], [3.34, 5.46, 24.93], [3.34, 3.29, 24.94], [1.67, 2.74, 25.82], [1.67, 0.79, 25.95], [1.67, 3.5, 27.6], [1.67, 5.45, 27.9], [3.34, 0.43, 28.65], [-0.0, 2.59, 28.61], [3.34, 10.7, 7.62], [0.0, 8.67, 7.4], [1.67, 8.16, 8.24], [1.67, 6.23, 8.44], [1.67, 8.95, 10.09], [1.67, 10.88, 10.26], [0.0, 6.02, 11.11], [0.0, 8.19, 11.16], [0.0, 10.9, 13.2], [0.0, 8.73, 13.26], [1.67, 8.17, 14.17], [1.67, 6.22, 14.27], [1.67, 8.95, 15.95], [1.67, 10.89, 16.05], [0.0, 6.0, 16.95], [0.0, 8.17, 17.02], [0.0, 10.9, 19.04], [0.0, 8.73, 19.11], [1.67, 8.17, 20.02], [1.67, 6.22, 20.12], [1.67, 8.95, 21.8], [1.67, 10.89, 21.89], [0.0, 6.0, 22.8], [0.0, 8.17, 22.87], [3.34, 0.01, 24.9], [-0.0, 8.73, 24.96], [1.67, 8.13, 25.82], [1.67, 6.21, 26.02], [1.67, 8.98, 27.59], [1.67, 0.02, 27.74], [3.34, 6.13, 28.71], [-0.0, 8.18, 28.55], [1.67, 8.04, 48.58], [1.66, 9.84, 48.59], [1.67, 6.24, 48.59], [3.33, 10.57, 47.7], [3.34, 5.51, 47.7], [1.67, 2.59, 46.68], [1.66, 0.81, 46.82], [1.68, 4.37, 46.81], [3.34, 8.04, 45.81], [3.33, 9.83, 45.82], [3.34, 6.26, 45.82], [1.66, 10.82, 44.93], [1.67, 5.27, 44.93], [3.34, 2.6, 44.01], [3.33, 0.82, 44.0], [3.34, 4.37, 44.0], [1.67, 8.04, 43.07], [1.67, 9.83, 43.07], [1.67, 6.26, 43.06], [3.34, 10.77, 42.14], [3.34, 5.32, 42.14], [1.67, 2.59, 41.21], [1.67, 0.81, 41.21], [1.67, 4.38, 41.21], [3.34, 8.04, 40.27], [3.34, 9.83, 40.26], [3.34, 6.26, 40.26], [1.67, 10.77, 39.34], [1.67, 5.32, 39.34], [3.34, 2.59, 38.41], [3.34, 0.81, 38.41], [3.34, 4.38, 38.41], [1.67, 8.04, 37.47], [1.67, 9.83, 37.46], [1.67, 6.26, 37.46], [3.34, 10.77, 36.54], [3.34, 5.32, 36.54], [1.67, 2.59, 35.61], [1.67, 0.81, 35.61], [1.67, 4.38, 35.61], [3.34, 8.05, 34.74], [3.34, 9.82, 34.67], [3.34, 6.27, 34.69], [1.67, 10.79, 33.74], [1.67, 5.36, 33.74], [3.34, 2.69, 32.94], [3.34, 0.89, 32.98], [3.34, 4.47, 32.77], [1.67, 8.2, 31.77], [1.67, 9.95, 31.73], [1.67, 6.47, 31.97], [3.34, 0.2, 30.95], [3.34, 5.59, 30.9], [1.67, 2.99, 30.77], [1.67, 1.26, 30.74], [1.67, 4.65, 30.22]], "largest_force_eV_per_A": 0.074}, "run_times": ["structure search with the learned potential PET-MAD and D3 (120 atoms): 218 s on 16 vCPUs (AMD EPYC).", "r²SCAN+rVV10 potentials and edges of a bulk crystal in our DFT code, 2 runs (8 atoms): 4 s each on 16 vCPUs (AMD EPYC).", "HSE06 band edges of a bulk crystal in our DFT code, 2 runs (8 atoms): 6 to 22 s each on 16 vCPUs (AMD EPYC).", "r²SCAN+rVV10 relaxation of a slab in our DFT code, 5 runs (56 to 120 atoms): 51 to 694 s each on 16 vCPUs (AMD EPYC).", "r²SCAN+rVV10 single point of a slab in our DFT code, 5 runs (56 to 120 atoms): 18 to 210 s each on 16 vCPUs (AMD EPYC)."]}